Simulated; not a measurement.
{"series": "added HX (6.5 per nm², or 1 for each (1×1) cell of the unreconstructed face), on AlN(10-10), with one NH₂ on each top Al and one H on each top N", "what_changes": "the halogen X", "about": "These values are gathered from the members' own records, and the series may have further members that aren't given here. A pair of members is compared in the methods that have both. The methods disagree on it if two put it in opposite orders, each by more than any stated margin, and it's otherwise too close to tell if one is within that margin. Signs are counted likewise. A percentage is null where the mean size is within the margin. Agreement between methods doesn't show that they're right.", "quantities": [{"quantity": "the mean energy of HX(g) → HX(surface, split or whole), in eV", "methods_and_checks": ["r²SCAN+rVV10, on the lowest structures that a search on learned potentials and DFT's relaxations found. A mean or a change counts from the starting surface. RPBE, rev-vdW-DF2 and HSE06 are single points on the r²SCAN+rVV10 structures and lattice, and of those only rev-vdW-DF2 has dispersion. The cell keeps the untreated lattice, so a modified layer can be strained. Energies have no zero-point, thermal or spin–orbit terms, and none is a barrier. These values haven't been checked against measurements."], "members": [{"member": "F", "note": "The added atoms lie on the surface, and break none of its back bonds. Still whole: 0 of the 6 HF. Formed, and still on the surface: 6 NH₃ (1 bonded to an atom of the surface).", "r²SCAN+rVV10": -1.81, "RPBE": -1.38, "rev-vdW-DF2": -1.66, "HSE06": -1.56}, {"member": "Cl", "note": "The added atoms lie on the surface, and break none of its back bonds. Still whole: 0 of the 6 HCl. Formed, and still on the surface: 3 NH₃ (2 bonded to an atom of the surface) and 2 NH₄⁺.", "r²SCAN+rVV10": -1.48, "RPBE": -1.05, "rev-vdW-DF2": -1.39, "HSE06": -1.28}], "agreement": {"margin": 0.03, "all methods": {"on_each_member's_sign": {"agree": 2, "disagree": 0}, "on_each_pair's_order": {"agree": 1, "disagree": 0}}, "RPBE against r²SCAN+rVV10": {"on_each_member's_sign": {"agree": 2, "disagree": 0}, "on_each_pair's_order": {"agree": 1, "disagree": 0}, "mean_difference": 0.43, "mean_absolute_difference_as_percent_of_the_mean_size": 26.1, "mean_absolute_difference_in_changes_between_members_as_percent_of_their_mean_size": 0.0}, "rev-vdW-DF2 against r²SCAN+rVV10": {"on_each_member's_sign": {"agree": 2, "disagree": 0}, "on_each_pair's_order": {"agree": 1, "disagree": 0}, "mean_difference": 0.12, "mean_absolute_difference_as_percent_of_the_mean_size": 7.3, "mean_absolute_difference_in_changes_between_members_as_percent_of_their_mean_size": 18.2}, "HSE06 against r²SCAN+rVV10": {"on_each_member's_sign": {"agree": 2, "disagree": 0}, "on_each_pair's_order": {"agree": 1, "disagree": 0}, "mean_difference": 0.225, "mean_absolute_difference_as_percent_of_the_mean_size": 13.7, "mean_absolute_difference_in_changes_between_members_as_percent_of_their_mean_size": 15.2}}}, {"quantity": "the rise of the vacuum level over the slab's inside, in eV", "methods_and_checks": ["r²SCAN+rVV10, on the lowest structures that a search on learned potentials and DFT's relaxations found. A mean or a change counts from the starting surface. RPBE, rev-vdW-DF2 and HSE06 are single points on the r²SCAN+rVV10 structures and lattice, and of those only rev-vdW-DF2 has dispersion. The cell keeps the untreated lattice, so a modified layer can be strained. Energies have no zero-point, thermal or spin–orbit terms, and none is a barrier. These values haven't been checked against measurements."], "members": [{"member": "F", "r²SCAN+rVV10": -0.38, "RPBE": -0.34, "rev-vdW-DF2": -0.35, "HSE06": -0.33}, {"member": "Cl", "r²SCAN+rVV10": 0.79, "RPBE": 0.79, "rev-vdW-DF2": 0.76, "HSE06": 0.83}], "agreement": {"margin": 0.03, "all methods": {"on_each_member's_sign": {"agree": 2, "disagree": 0}, "on_each_pair's_order": {"agree": 1, "disagree": 0}}, "RPBE against r²SCAN+rVV10": {"on_each_member's_sign": {"agree": 2, "disagree": 0}, "on_each_pair's_order": {"agree": 1, "disagree": 0}, "mean_difference": 0.02, "mean_absolute_difference_as_percent_of_the_mean_size": 3.4, "mean_absolute_difference_in_changes_between_members_as_percent_of_their_mean_size": 3.4}, "rev-vdW-DF2 against r²SCAN+rVV10": {"on_each_member's_sign": {"agree": 2, "disagree": 0}, "on_each_pair's_order": {"agree": 1, "disagree": 0}, "mean_difference": 0.0, "mean_absolute_difference_as_percent_of_the_mean_size": 5.1, "mean_absolute_difference_in_changes_between_members_as_percent_of_their_mean_size": 5.1}, "HSE06 against r²SCAN+rVV10": {"on_each_member's_sign": {"agree": 2, "disagree": 0}, "on_each_pair's_order": {"agree": 1, "disagree": 0}, "mean_difference": 0.045, "mean_absolute_difference_as_percent_of_the_mean_size": 7.7, "mean_absolute_difference_in_changes_between_members_as_percent_of_their_mean_size": 0.9}}}, {"quantity": "the energy to take off AlX₃(g), in eV", "methods_and_checks": ["r²SCAN+rVV10. Each value is one local removal from the lowest structure that a search found, with ligands from within 5 Å. What stays behind was only relaxed, so a value is an upper bound, and can jump by several eV between members with the atom that was within reach and how well its hole heals. All the methods share those structures, so their agreement doesn't make such a jump a trend in etching. None has been checked against a measurement. RPBE, rev-vdW-DF2 and HSE06 are single points on the r²SCAN+rVV10 structures and lattice, and of those only rev-vdW-DF2 has dispersion. The cell keeps the untreated lattice, so a modified layer can be strained. Energies have no zero-point, thermal or spin–orbit terms, and none is a barrier."], "members": [{"member": "F", "note": "Bonds cut: 4 Al–N and 4 Al–F. It had none of its 3 ligands, and took 3 from other atoms.", "r²SCAN+rVV10": 4.79, "RPBE": 3.13, "rev-vdW-DF2": 4.22, "HSE06": 4.04}, {"member": "Cl", "note": "Bonds cut: 4 Al–N and 1 Al–Cl. It had none of its 3 ligands, and took 3 from other atoms.", "r²SCAN+rVV10": 3.85, "RPBE": 2.46, "rev-vdW-DF2": 3.65, "HSE06": 3.28}], "agreement": {"margin": 0.03, "all methods": {"on_each_member's_sign": {"agree": 2, "disagree": 0}, "on_each_pair's_order": {"agree": 1, "disagree": 0}}, "RPBE against r²SCAN+rVV10": {"on_each_member's_sign": {"agree": 2, "disagree": 0}, "on_each_pair's_order": {"agree": 1, "disagree": 0}, "mean_difference": -1.53, "mean_absolute_difference_as_percent_of_the_mean_size": 35.3, "mean_absolute_difference_in_changes_between_members_as_percent_of_their_mean_size": 28.7}, "rev-vdW-DF2 against r²SCAN+rVV10": {"on_each_member's_sign": {"agree": 2, "disagree": 0}, "on_each_pair's_order": {"agree": 1, "disagree": 0}, "mean_difference": -0.385, "mean_absolute_difference_as_percent_of_the_mean_size": 8.9, "mean_absolute_difference_in_changes_between_members_as_percent_of_their_mean_size": 39.4}, "HSE06 against r²SCAN+rVV10": {"on_each_member's_sign": {"agree": 2, "disagree": 0}, "on_each_pair's_order": {"agree": 1, "disagree": 0}, "mean_difference": -0.66, "mean_absolute_difference_as_percent_of_the_mean_size": 15.3, "mean_absolute_difference_in_changes_between_members_as_percent_of_their_mean_size": 19.1}}}, {"quantity": "the energy to take off NH₃(g), in eV", "methods_and_checks": ["r²SCAN+rVV10. Each value is one local removal from the lowest structure that a search found, with ligands from within 5 Å. What stays behind was only relaxed, so a value is an upper bound, and can jump by several eV between members with the atom that was within reach and how well its hole heals. All the methods share those structures, so their agreement doesn't make such a jump a trend in etching. None has been checked against a measurement. RPBE, rev-vdW-DF2 and HSE06 are single points on the r²SCAN+rVV10 structures and lattice, and of those only rev-vdW-DF2 has dispersion. The cell keeps the untreated lattice, so a modified layer can be strained. Energies have no zero-point, thermal or spin–orbit terms, and none is a barrier."], "members": [{"member": "F", "note": "Bonds cut: none. It had 3 of its 3 ligands already.", "r²SCAN+rVV10": 0.49, "RPBE": -0.15, "rev-vdW-DF2": 0.38, "HSE06": 0.15}, {"member": "Cl", "note": "Bonds cut: none. It had 3 of its 3 ligands already.", "r²SCAN+rVV10": 0.72, "RPBE": 0.15, "rev-vdW-DF2": 0.66, "HSE06": 0.42}], "agreement": {"margin": 0.03, "all methods": {"on_each_member's_sign": {"agree": 1, "disagree": 1}, "on_each_pair's_order": {"agree": 1, "disagree": 0}}, "RPBE against r²SCAN+rVV10": {"on_each_member's_sign": {"agree": 1, "disagree": 1}, "on_each_pair's_order": {"agree": 1, "disagree": 0}, "mean_difference": -0.605, "mean_absolute_difference_as_percent_of_the_mean_size": 100.0, "mean_absolute_difference_in_changes_between_members_as_percent_of_their_mean_size": 30.4}, "rev-vdW-DF2 against r²SCAN+rVV10": {"on_each_member's_sign": {"agree": 2, "disagree": 0}, "on_each_pair's_order": {"agree": 1, "disagree": 0}, "mean_difference": -0.085, "mean_absolute_difference_as_percent_of_the_mean_size": 14.0, "mean_absolute_difference_in_changes_between_members_as_percent_of_their_mean_size": 21.7}, "HSE06 against r²SCAN+rVV10": {"on_each_member's_sign": {"agree": 2, "disagree": 0}, "on_each_pair's_order": {"agree": 1, "disagree": 0}, "mean_difference": -0.32, "mean_absolute_difference_as_percent_of_the_mean_size": 52.9, "mean_absolute_difference_in_changes_between_members_as_percent_of_their_mean_size": 17.4}}}]}